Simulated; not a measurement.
{"material": "amorphous Si₇₃Y₂₇ oxynitride with 25% N", "family": "silicate, aluminate and oxynitride glasses", "design": {"Al": 0, "Mg": 0, "Sr": 0, "La": 0, "Y": 27, "Sc": 0, "Ta": 0, "Ti": 0, "nitrogen": 25}, "nominal_atomic_percent": {"Si": 27.47, "Y": 10.16, "O": 46.78, "N": 15.59}, "method": "One small cell of this glass, which a learned potential quenched from the melt. r²SCAN in the DFT code relaxed the atoms without spin, in a cell whose volume the potential had set, and HSE06 was run on the result. A gap lies between a cell's highest filled and lowest empty levels at Γ, so tail and defect states count. The formation energy is from the elements' crystals and O₂ and N₂ molecules, with no correction. The quench is many orders of magnitude faster than any real melt's, and the glass has no hydrogen or pores, so a deposited film may be denser or lighter. This composition may crystallise, unmix or lose nitrogen when it is really melted.", "check_against_measurements": "None of these values has been checked against measurements.", "atoms_in_the_cell": {"N": 12, "O": 38, "Si": 22, "Y": 8}, "shows_crystalline_order": false, "formation_energy_ev_per_atom": -2.604, "r2scan_gap_ev": 3.793, "hse06_gap_ev": 4.702, "relaxation": {"converged": true, "steps": 9, "energy_change_ev": -0.124, "largest_force_left_ev_per_angstrom": 0.046}, "structure_from_the_learned_potential": {"cubic_cell_side_angstrom": 10.177, "positions_angstrom": {"N": [[8.314, 5.328, 1.16], [6.486, 7.394, 7.393], [8.705, 4.204, 8.715], [4.888, 8.795, 9.329], [10.139, 0.537, 2.243], [0.928, 4.815, 2.176], [6.858, 1.211, 9.232], [9.432, 6.86, 7.6], [5.75, 4.945, 4.344], [0.706, 5.762, 9.776], [3.512, 5.422, 3.343], [2.039, 7.331, 1.715]], "O": [[7.565, 1.23, 3.51], [8.151, 4.217, 6.019], [9.774, 0.884, 4.898], [9.941, 8.426, 0.532], [1.735, 2.41, 3.464], [8.312, 9.369, 7.831], [7.598, 6.65, 4.926], [8.683, 4.495, 3.73], [1.286, 6.234, 4.481], [5.696, 9.528, 3.938], [4.935, 1.948, 3.863], [3.928, 6.449, 5.909], [2.736, 0.736, 1.804], [1.854, 10.118, 4.196], [1.985, 8.021, 9.314], [5.761, 1.045, 1.665], [7.343, 7.524, 9.653], [0.818, 8.976, 6.212], [2.902, 0.295, 9.085], [9.629, 0.648, 9.517], [7.96, 2.63, 0.929], [4.839, 6.093, 9.457], [6.377, 4.157, 9.728], [3.728, 8.904, 6.876], [1.188, 3.038, 10.092], [5.225, 4.38, 1.611], [6.367, 3.096, 7.344], [0.858, 4.639, 7.278], [1.489, 1.557, 6.45], [5.743, 6.954, 2.316], [9.47, 6.799, 2.864], [7.953, 10.021, 1.065], [8.658, 1.861, 7.341], [4.773, 1.022, 7.591], [3.184, 3.904, 5.62], [8.584, 8.994, 3.718], [3.139, 4.533, 0.49], [4.414, 3.017, 9.2]], "Si": [[8.35, 0.692, 8.434], [7.458, 5.034, 4.763], [7.9, 4.117, 0.116], [4.05, 5.095, 5.007], [1.462, 4.498, 0.523], [5.635, 2.142, 8.408], [5.958, 0.826, 3.386], [9.958, 5.377, 8.318], [5.753, 7.403, 8.933], [9.403, 5.228, 2.409], [4.802, 4.548, 10.102], [1.065, 7.311, 0.289], [7.098, 1.26, 0.738], [5.149, 5.549, 2.782], [7.976, 3.374, 7.39], [9.598, 10.028, 0.766], [8.036, 7.729, 8.049], [0.998, 0.28, 5.563], [4.12, 9.788, 8.183], [1.924, 6.103, 2.922], [8.948, 0.367, 3.582], [1.53, 0.888, 2.891]], "Y": [[7.772, 7.596, 1.732], [5.572, 7.906, 5.434], [2.256, 2.247, 8.431], [3.344, 9.049, 0.724], [2.145, 7.423, 7.149], [9.622, 7.497, 4.977], [1.086, 3.647, 5.262], [3.692, 2.787, 2.431]]}}, "structure_relaxed_by_dft": {"cubic_cell_side_angstrom": 10.177, "positions_angstrom": {"N": [[8.322, 5.322, 1.139], [6.463, 7.436, 7.38], [8.696, 4.215, 8.702], [4.936, 8.821, 9.387], [10.139, 0.548, 2.252], [0.918, 4.777, 2.12], [6.859, 1.224, 9.232], [9.422, 6.884, 7.583], [5.743, 4.951, 4.359], [0.703, 5.792, 9.746], [3.498, 5.37, 3.351], [2.027, 7.297, 1.736]], "O": [[7.575, 1.226, 3.513], [8.131, 4.214, 6.021], [9.767, 0.851, 4.902], [9.946, 8.445, 0.549], [1.734, 2.428, 3.457], [8.298, 9.384, 7.828], [7.612, 6.624, 4.92], [8.679, 4.477, 3.71], [1.248, 6.097, 4.464], [5.671, 9.54, 3.93], [4.968, 1.985, 3.885], [3.896, 6.449, 5.899], [2.734, 0.75, 1.803], [1.862, 10.126, 4.172], [2.008, 8.057, 9.369], [5.756, 1.055, 1.675], [7.349, 7.503, 9.633], [0.835, 8.96, 6.181], [2.932, 0.293, 9.153], [9.616, 0.672, 9.527], [7.931, 2.648, 0.94], [4.843, 6.116, 9.461], [6.371, 4.19, 9.706], [3.719, 8.902, 6.951], [1.2, 3.071, 9.982], [5.231, 4.375, 1.61], [6.35, 3.1, 7.346], [0.819, 4.699, 7.224], [1.496, 1.534, 6.439], [5.733, 6.943, 2.361], [9.476, 6.77, 2.846], [7.95, 10.032, 1.074], [8.64, 1.865, 7.334], [4.75, 1.034, 7.622], [3.211, 3.891, 5.67], [8.588, 8.97, 3.703], [3.137, 4.585, 0.471], [4.416, 3.016, 9.237]], "Si": [[8.349, 0.702, 8.436], [7.471, 5.015, 4.75], [7.883, 4.119, 0.091], [4.055, 5.084, 5.018], [1.468, 4.508, 0.465], [5.631, 2.15, 8.424], [5.968, 0.842, 3.402], [9.937, 5.401, 8.296], [5.762, 7.414, 8.939], [9.406, 5.204, 2.389], [4.799, 4.57, 10.11], [1.065, 7.328, 0.307], [7.09, 1.268, 0.744], [5.141, 5.52, 2.792], [7.957, 3.379, 7.392], [9.59, 10.045, 0.774], [8.025, 7.741, 8.04], [1.01, 0.269, 5.541], [4.141, 9.789, 8.244], [1.915, 6.035, 2.905], [8.945, 0.351, 3.579], [1.532, 0.913, 2.886]], "Y": [[7.778, 7.568, 1.727], [5.585, 7.846, 5.394], [2.309, 2.203, 8.405], [3.384, 9.021, 0.794], [2.129, 7.449, 7.21], [9.638, 7.467, 4.942], [1.126, 3.708, 5.248], [3.707, 2.775, 2.441]]}}, "run_times": ["a learned potential's quench at 7 K/ps in LAMMPS, 4 melts to a run, 4 runs (399 to 401 atoms): 4,854 to 5,860 s each on 4 vCPUs (AMD EPYC).", "a learned potential's quench of 6 small cells in LAMMPS (77 atoms): 257 s on 4 vCPUs (AMD EPYC).", "r²SCAN relaxation, 6 runs (77 to 80 atoms): 27 to 76 s each on 16 vCPUs (AMD EPYC).", "r²SCAN single point, 6 runs (77 to 80 atoms): 6 to 10 s each on 16 vCPUs (AMD EPYC).", "HSE06 single point, 6 runs (77 to 80 atoms): 12 to 27 s each on 16 vCPUs (AMD EPYC, Intel Xeon)."]}